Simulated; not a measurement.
{"material": "Fm-3m Ba₂MgWO₆(111) on P6₃/mmc InGaO₃(0001)", "family": "junctions of semiconductors and insulators", "design": {"substrate": "InGaO3", "film": "Ba2MgWO6", "fit": 1}, "method": "One abrupt interface between two stoichiometric slabs in vacuum, at 0 K, with the film strained to the substrate. Indices are on the axes of each space group's standard setting. Each crystal was relaxed beforehand in r²SCAN+rVV10 in VASP. The learned potential PET-MAD ranked its faces and endings, and with D3 chose the arrangement, and but for magnetic metals and some other magnets set the film's thinning and inner displacements and each slab's far face, which DFT holds as they are. r²SCAN+rVV10 in our DFT code (PAW, 480 eV, dipole correction) relaxed up to 6 Å on each side of the interface, and the same atoms of each slab alone, for up to three pairs of endings. The values are those of the pair with the highest work of separation less the cost of its two cuts, which is the potential's less what the bare slabs gain in DFT. Band edges are those of the unstrained bulk crystals in HSE06, plus any spin–orbit shift from r²SCAN in VASP, lined up by the atoms' potentials in each slab's middle, and followed to the interface along any field there.", "check_against_measurements": {"summary": "The valence offsets were compared with published measurements on 103 pairs, whatever face was measured, and the conduction offsets on 40, many of them derived from measured gaps. They were 0.91 and 0.93 eV off (root mean square). Half of the valence offsets were within 0.38 eV, but 19 missed by over 1 eV, and the worst by 3.9 eV. Sorted afterwards, those with a face that is said to be made neutral by a partly filled plane, or with a warning of a field, did no better than predicting no change, and those with a gap of over 6 eV were about 1.2 eV off. The work and the dipole are unchecked. About a fifth of the library was added after this comparison: most of its magnets, ordered alloys and semimetals, every crystal of over 24 atoms, and those with Pr, Nd or a noble gas.", "properties": {"valence offset": {"bar": "missed, with a mean error in a change of 0.92 eV, against a bar of 0.35 and 1.76 for predicting no change", "least_change_taken_as_resolved": "0.95 eV"}, "conduction offset": {"bar": "missed, with a mean error in a change of 0.70 eV, against a bar of 0.35 and 1.42 for predicting no change", "least_change_taken_as_resolved": "0.95 eV"}}}, "known_limit": "Our DFT code often warns that a k-mesh, which is shifted off Γ, lacks the crystal's symmetry. For 107 bulk crystals with that warning, the HSE06 gaps were within 0.1 eV of VASP's. Its effect on the slabs is untested.", "warnings": ["Nothing tests how far the two crystals would react in time, or whether this interface could be grown. Other faces, endings or oxygen contents can give very different values."], "caution": "Some of these results are doubtful; see the notes after them.", "substrate": {"formula": "InGaO3", "space_group": "P6_3/mmc", "lattice_lengths_A": [3.322, 3.322, 12.027], "face": "(0001)", "cells_in_the_ending": 2, "outer_planes_before_relaxing": "GaO, O₂ at 2.0 Å", "on_the_relaxed_bare_face": "each element's outermost atom lies at a depth of 0.0 Å for O, 0.7 Å for Ga and 3.5 Å for In", "hse06_gap_eV": 3.3, "r2scan_rvv10_gap_without_spin_orbit_coupling_eV": 2.19, "spin_orbit_coupling_included": true, "bare_ionisation_energy_eV": 8.01, "bare_electron_affinity_eV": 4.71}, "film": {"formula": "Ba2MgWO6", "space_group": "Fm-3m", "lattice_lengths_A": [8.076, 8.076, 8.076], "face": "(111)", "cells_in_the_ending": 2, "outer_planes_before_relaxing": "Mg, Ba₂O₆ at 1.2 Å, W₂ at 2.3 Å", "on_the_relaxed_bare_face": "each element's outermost atom lies at a depth of 0.0 Å for Mg, 0.6 Å for O, 0.7 Å for Ba and 1.7 Å for W", "note": "The lattice lengths are the unstrained crystal's, and the bare levels the strained film's.", "hse06_gap_eV": 4.29, "r2scan_rvv10_gap_without_spin_orbit_coupling_eV": 3.31, "spin_orbit_coupling_included": true, "bare_ionisation_energy_eV": 5.09, "bare_electron_affinity_eV": 0.81}, "fit": "2 cells of Ba₂MgWO₆(111) on 6 of InGaO₃(0001), with [1-10] along [01-10], in 57.3 Å² and 170 atoms; the film is strained by +0.8% and +0.8% in the plane and −0.2% along its normal", "values": {"valence_offset_eV": 2.96, "conduction_offset_eV": 3.95, "work_of_separation_J_per_m2": 0.6, "shortest_distance_across_A": 1.99, "interface_dipole_eV": 0.04, "alignment": "staggered (type II), with the lower conduction edge in InGaO₃ and the higher valence edge in Ba₂MgWO₆"}, "standard_errors": {"valence_offset_eV": 0.2, "conduction_offset_eV": 0.2, "interface_dipole_eV": 0.2}, "definitions": {"valence_offset_eV": "The film's valence edge less the substrate's.", "conduction_offset_eV": "The film's conduction edge less the substrate's.", "work_of_separation_J_per_m2": "The energy to part the interface into two relaxed slabs, with the film still strained.", "shortest_distance_across_A": "The shortest distance between an atom of the substrate and one of the film.", "interface_dipole_eV": "How far joining raises the film's levels against the substrate's, from where a common vacuum level puts them.", "standard_errors": "Rough allowances for tied endings, a field in a slab, charge in r²SCAN's bands or a semimetal's gap on the k-mesh. They aren't statistical, and leave out the method's own error."}, "search": ["the learned potential PET-MAD, with D3's dispersion, relaxed 32 placings, and has a work of separation of 0.98 J/m² for this one", "InGaO₃(0001) is made neutral by a partly filled outer plane, and ends, before relaxing and in 2 cells of its face, in GaO, O₂ at 2.0 Å", "Ba₂MgWO₆(111) is made neutral by a partly filled outer plane, and ends, before relaxing and in 2 cells of its face, in Mg, Ba₂O₆ at 1.2 Å, W₂ at 2.3 Å"], "other_endings": [], "bonding": "shortest distance across 1.99 Å (Mg–O, the film's atom first); contacts within 1.17 times their covalent radii and 0.7 Å of both atoms' shortest: Mg–O 1.7 per nm² at 1.99 Å, Ba–O 1.7 per nm² at 2.79 Å", "structure": {"cell_A": [[-4.982, -2.877, 0.0], [4.982, -8.63, 0.0], [0.0, 0.0, 51.84]], "symbols": "Ga O O O In In O O Ga O Ga O O O In In O O Ga O Ga O O O In In O O O Ga Ga O O O In In O O Ga O Ga O O O In In O O Ga O Ga O O O In In O O O Ga Ga O O O In In O O Ga O Ga O O O In In O O Ga O Ga O O O In In O O O Ga Mg Ba Ba O O O O O O W W O O O O O O Ba Ba Mg Mg Ba Ba O O O O O O W W O O O O O O Ba Ba Mg Mg Ba Ba O O O O O O W W O O O O O O Ba Ba Mg Mg Ba Ba O O O O O O W W O O O O O O Ba Ba Mg", "substrate_atoms": 90, "positions_from_the_learned_potential_A": [[0.37, -7.46, 7.28], [-0.4, -5.99, 6.58], [1.62, -4.82, 9.14], [0.04, -7.65, 9.06], [3.28, -5.78, 10.1], [0.03, -5.73, 10.26], [-0.01, -3.84, 11.26], [-1.65, -6.7, 11.19], [-0.0, -3.84, 13.18], [-1.66, -8.63, 13.18], [-1.66, -6.71, 13.18], [-0.0, -5.75, 13.18], [-0.0, -3.84, 15.14], [-1.66, -6.71, 15.14], [-1.66, -8.63, 16.19], [-0.0, -5.75, 16.19], [1.66, -4.79, 17.24], [-0.0, -7.67, 17.24], [1.66, -4.79, 19.19], [-1.66, -8.63, 19.19], [-0.0, -7.67, 19.19], [-0.0, -5.75, 19.19], [1.59, -4.81, 21.13], [0.06, -7.65, 21.23], [3.33, -5.79, 22.01], [-0.05, -5.74, 22.32], [0.0, -3.47, 23.42], [-1.73, -6.9, 23.28], [3.32, -6.48, 25.52], [2.46, -5.11, 24.72], [-1.29, -4.58, 7.28], [-2.06, -3.11, 6.58], [-0.04, -1.94, 9.14], [-1.62, -4.77, 9.06], [1.62, -2.9, 10.1], [-1.63, -2.86, 10.26], [3.31, -9.59, 11.26], [-3.31, -3.83, 11.19], [-1.66, -0.96, 13.18], [1.66, -2.88, 13.18], [-3.32, -3.84, 13.18], [-1.66, -2.88, 13.18], [-1.66, -0.96, 15.14], [-3.32, -3.84, 15.14], [1.66, -2.88, 16.19], [-1.66, -2.88, 16.19], [-0.0, -1.92, 17.24], [-1.66, -4.79, 17.24], [-0.0, -1.92, 19.19], [1.66, -2.88, 19.19], [-1.66, -4.79, 19.19], [-1.66, -2.88, 19.19], [-0.07, -1.94, 21.13], [-1.59, -4.77, 21.24], [1.67, -2.91, 22.01], [-1.7, -2.84, 22.36], [3.32, -9.25, 23.39], [-3.36, -4.03, 23.29], [1.66, -3.62, 25.57], [0.76, -2.18, 24.71], [-2.95, -1.71, 7.28], [1.26, -8.86, 6.58], [3.28, -7.69, 9.14], [1.7, -10.52, 9.06], [4.94, -8.65, 10.1], [1.69, -8.61, 10.26], [1.65, -6.72, 11.26], [0.01, -9.58, 11.19], [1.66, -6.71, 13.18], [0.0, 0.0, 13.18], [-0.0, -9.59, 13.18], [1.66, -8.63, 13.18], [1.66, -6.71, 15.14], [-0.0, -9.59, 15.14], [0.0, 0.0, 16.19], [1.66, -8.63, 16.19], [3.32, -7.67, 17.24], [1.66, -10.55, 17.24], [3.32, -7.67, 19.19], [0.0, 0.0, 19.19], [1.66, -10.55, 19.19], [1.66, -8.63, 19.19], [3.25, -7.69, 21.13], [-3.25, -1.9, 21.23], [0.01, -0.03, 22.01], [1.62, -8.61, 22.35], [1.64, -6.37, 23.38], [-0.04, -9.78, 23.27], [-0.01, -0.74, 25.56], [4.09, -7.94, 24.75], [-0.02, -6.45, 45.26], [1.72, -9.47, 44.62], [1.56, -3.43, 44.51], [-3.24, -3.59, 44.5], [-0.89, -2.24, 44.5], [-0.89, -4.94, 44.65], [1.75, -6.45, 44.71], [-0.9, -7.98, 44.71], [4.09, -7.8, 44.56], [-1.7, -3.55, 43.5], [3.32, -6.49, 43.55], [-0.08, -3.62, 42.36], [-2.45, -4.99, 42.36], [-2.48, -2.2, 42.34], [-0.1, -9.3, 42.41], [2.48, -7.81, 42.43], [2.5, -5.07, 42.43], [-0.03, -6.44, 42.2], [-0.02, -0.71, 42.37], [1.64, -9.34, 41.15], [1.64, -3.58, 41.17], [-1.68, -3.58, 39.98], [3.3, -6.46, 39.98], [-1.6, -6.45, 39.94], [0.77, -5.1, 39.94], [0.78, -7.82, 39.94], [3.38, -9.33, 39.94], [0.77, -10.85, 39.94], [0.78, -2.06, 39.94], [-0.02, -6.46, 38.82], [-0.02, -0.71, 38.82], [1.56, -6.46, 37.71], [-0.81, -7.82, 37.71], [-0.82, -5.1, 37.71], [-3.42, -3.58, 37.71], [-0.81, -2.07, 37.71], [4.17, -7.97, 37.71], [1.64, -9.33, 37.66], [1.64, -3.58, 37.66], [-1.68, -3.58, 36.5], [3.3, -6.46, 36.5], [-0.02, -6.46, 35.33], [-0.02, -0.7, 35.33], [0.06, -9.33, 35.29], [2.43, -7.98, 35.29], [-2.54, -2.06, 35.29], [0.06, -3.58, 35.29], [-2.55, -5.1, 35.29], [2.44, -4.94, 35.29], [1.64, -9.33, 34.17], [1.64, -3.58, 34.17], [3.22, -9.34, 33.06], [0.85, -10.7, 33.06], [0.84, -7.97, 33.05], [-1.76, -6.46, 33.06], [0.85, -4.94, 33.06], [0.84, -2.22, 33.05], [-1.68, -3.58, 33.01], [3.3, -6.46, 33.01], [-0.03, -6.46, 31.8], [-0.02, -0.71, 31.78], [1.64, -9.34, 30.58], [1.64, -3.59, 30.71], [-3.26, -3.62, 30.63], [-0.86, -2.24, 30.63], [-0.88, -4.98, 30.63], [1.69, -6.43, 30.68], [-0.91, -7.93, 30.68], [4.09, -7.83, 30.68], [-1.69, -3.58, 29.45], [3.3, -6.47, 29.49], [-0.08, -3.61, 28.38], [-2.47, -4.98, 28.38], [-2.45, -2.25, 28.47], [-0.13, -9.32, 28.51], [2.49, -7.79, 28.51], [2.49, -5.06, 28.42], [0.05, -6.59, 28.47], [-0.09, -0.58, 28.31], [1.64, -3.59, 27.55]], "relaxed_positions_A": [[0.37, -7.46, 7.28], [-0.4, -5.99, 6.58], [1.62, -4.82, 9.14], [0.04, -7.65, 9.06], [3.28, -5.78, 10.1], [0.03, -5.73, 10.26], [-0.01, -3.84, 11.26], [-1.65, -6.7, 11.19], [0.0, -3.84, 13.18], [-1.66, -8.63, 13.18], [-1.66, -6.71, 13.18], [0.0, -5.75, 13.18], [0.0, -3.84, 15.14], [-1.66, -6.71, 15.14], [-1.66, -8.63, 16.19], [0.0, -5.75, 16.19], [1.66, -4.79, 17.24], [0.0, -7.67, 17.24], [1.66, -4.79, 19.19], [-1.66, -8.63, 19.19], [0.0, -7.67, 19.19], [0.0, -5.75, 19.19], [1.6, -4.81, 21.12], [0.05, -7.65, 21.21], [3.33, -5.8, 22.03], [-0.06, -5.73, 22.34], [0.0, -3.47, 23.42], [-1.73, -6.9, 23.29], [3.34, -6.49, 25.52], [2.47, -5.11, 24.74], [-1.29, -4.58, 7.28], [-2.06, -3.11, 6.58], [-0.04, -1.94, 9.14], [-1.62, -4.77, 9.06], [1.62, -2.9, 10.1], [-1.63, -2.86, 10.26], [3.31, -9.59, 11.26], [-3.31, -3.83, 11.19], [-1.66, -0.96, 13.18], [1.66, -2.88, 13.18], [-3.32, -3.84, 13.18], [-1.66, -2.88, 13.18], [-1.66, -0.96, 15.14], [-3.32, -3.84, 15.14], [1.66, -2.88, 16.19], [-1.66, -2.88, 16.19], [0.0, -1.92, 17.24], [-1.66, -4.79, 17.24], [0.0, -1.92, 19.19], [1.66, -2.88, 19.19], [-1.66, -4.79, 19.19], [-1.66, -2.88, 19.19], [-0.06, -1.94, 21.12], [-1.6, -4.76, 21.22], [1.67, -2.91, 22.02], [-1.71, -2.83, 22.38], [3.33, -9.26, 23.39], [-3.36, -4.03, 23.28], [1.67, -3.62, 25.56], [0.77, -2.19, 24.72], [-2.95, -1.71, 7.28], [1.26, -8.86, 6.58], [3.28, -7.69, 9.14], [1.7, -10.52, 9.06], [4.94, -8.65, 10.1], [1.69, -8.61, 10.26], [1.65, -6.72, 11.26], [0.01, -9.58, 11.19], [1.66, -6.71, 13.18], [0.0, 0.0, 13.18], [0.0, -9.59, 13.18], [1.66, -8.63, 13.18], [1.66, -6.71, 15.14], [0.0, -9.59, 15.14], [0.0, 0.0, 16.19], [1.66, -8.63, 16.19], [3.32, -7.67, 17.24], [1.66, -10.55, 17.24], [3.32, -7.67, 19.19], [0.0, 0.0, 19.19], [1.66, -10.55, 19.19], [1.66, -8.63, 19.19], [3.25, -7.69, 21.12], [-3.26, -1.9, 21.21], [0.01, -0.04, 22.02], [1.61, -8.6, 22.37], [1.63, -6.37, 23.39], [-0.04, -9.78, 23.27], [0.01, -0.74, 25.56], [4.11, -7.95, 24.77], [-0.01, -6.46, 45.25], [1.72, -9.47, 44.61], [1.56, -3.43, 44.5], [-3.23, -3.6, 44.49], [-0.89, -2.24, 44.5], [-0.89, -4.95, 44.64], [1.75, -6.46, 44.7], [-0.89, -7.98, 44.7], [4.09, -7.8, 44.55], [-1.69, -3.55, 43.49], [3.33, -6.5, 43.54], [-0.07, -3.63, 42.35], [-2.44, -5.0, 42.35], [-2.47, -2.21, 42.33], [-0.09, -9.3, 42.4], [2.48, -7.82, 42.42], [2.51, -5.07, 42.42], [-0.03, -6.44, 42.19], [-0.01, -0.71, 42.36], [1.65, -9.34, 41.14], [1.65, -3.58, 41.16], [-1.68, -3.58, 39.97], [3.31, -6.46, 39.97], [-1.6, -6.46, 39.93], [0.77, -5.1, 39.93], [0.78, -7.82, 39.93], [3.38, -9.33, 39.93], [0.77, -10.86, 39.93], [0.78, -2.07, 39.93], [-0.02, -6.46, 38.81], [-0.02, -0.71, 38.81], [1.57, -6.46, 37.7], [-0.8, -7.82, 37.7], [-0.81, -5.1, 37.7], [-3.42, -3.59, 37.7], [-0.8, -2.07, 37.7], [4.17, -7.98, 37.7], [1.64, -9.34, 37.65], [1.64, -3.58, 37.65], [-1.68, -3.58, 36.49], [3.31, -6.46, 36.49], [-0.02, -6.46, 35.32], [-0.02, -0.71, 35.32], [0.06, -9.33, 35.28], [2.43, -7.98, 35.28], [-2.54, -2.07, 35.28], [0.06, -3.58, 35.28], [-2.55, -5.1, 35.28], [2.44, -4.94, 35.28], [1.64, -9.34, 34.16], [1.64, -3.58, 34.16], [3.23, -9.34, 33.05], [0.86, -10.7, 33.05], [0.85, -7.98, 33.04], [-1.76, -6.46, 33.05], [0.86, -4.95, 33.05], [0.85, -2.22, 33.04], [-1.68, -3.58, 33.0], [3.3, -6.46, 33.0], [-0.02, -6.46, 31.82], [-0.02, -0.71, 31.82], [1.65, -9.34, 30.62], [1.65, -3.59, 30.73], [-3.25, -3.62, 30.6], [-0.86, -2.24, 30.59], [-0.87, -4.98, 30.59], [1.7, -6.43, 30.64], [-0.91, -7.93, 30.64], [4.09, -7.83, 30.65], [-1.69, -3.56, 29.43], [3.32, -6.49, 29.45], [-0.08, -3.6, 28.35], [-2.46, -4.98, 28.35], [-2.45, -2.25, 28.43], [-0.12, -9.32, 28.48], [2.51, -7.8, 28.48], [2.5, -5.07, 28.38], [0.05, -6.58, 28.46], [-0.07, -0.61, 28.35], [1.65, -3.59, 27.56]], "largest_force_eV_per_A": 0.048}, "notes_on_the_results": {"warnings": ["The slab of InGaO₃ carries a field, by which its levels are put 0.35 eV lower at the interface than in its middle. The values are less sure for that.", "InGaO₃'s bare levels, and so the dipole, are those of its partly filled plane, and may be far from a real surface's. So may the line-up, where the crystals hardly bond.", "Ba₂MgWO₆'s bare levels, and so the dipole, are those of its partly filled plane, and may be far from a real surface's. So may the line-up, where the crystals hardly bond.", "In r²SCAN's narrower gaps the two crystals' bands overlap, so charge that passes between them may make the offsets too small.", "The joined cell has rearranged, moving an atom of Ga in InGaO₃ by 1.6 Å, and another search could end elsewhere."]}, "run_times": ["structure search with the learned potential PET-MAD and D3 (170 atoms): 471 s on 16 vCPUs (AMD EPYC).", "r²SCAN+rVV10 potentials and edges of a bulk crystal in our DFT code, 2 runs (10 atoms): 6 to 14 s each on 16 vCPUs (AMD EPYC).", "HSE06 band edges of a bulk crystal in our DFT code, 2 runs (10 atoms): 8 to 14 s each on 16 vCPUs (AMD EPYC).", "r²SCAN+rVV10 relaxation of a slab in our DFT code, 3 runs (80 to 170 atoms): 138 to 501 s each on 16 vCPUs (Intel Xeon).", "r²SCAN+rVV10 single point of a slab in our DFT code, 3 runs (80 to 170 atoms): 36 to 175 s each on 16 vCPUs (AMD EPYC, Intel Xeon)."]}